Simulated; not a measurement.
{"formula": "CaBi7Ti6O24", "space_group": "P1", "property": "effective masses", "method": {"name": "r²SCAN without spin–orbit coupling or phonons, as the bare bands' conductivity masses, averaged over each edge's carriers at 300 K", "program": "The DFT code and BoltzTraP2 26.3.1"}, "notes": ["A carrier's mass is the harmonic mean over directions.", "The distance to the next band is the least at one k-point, among the states within 0.1 eV of the edge.", "A density-of-states mass is that of one band with both spins which would hold as many carriers.", "The moments are held in their order, which a real crystal may have lost at 300 K. Another order, even of nearly the same energy, can halve or double a heavy mass.", "Values are capped at 50 mₑ. A heavier mass is only rough, and the interpolation's noise can make it far too light.", "Coordinates of k are in the reciprocal axes of the conventional cell.", "The remaining notes are on the crystal's structure and ground state.", "r²SCAN can choose the wrong magnetic order, or give one to a crystal that really has none."], "caution": "Some of these results are doubtful; see the notes after them.", "structure": {"cell": {"a": 5.364, "b": 5.423, "c": 16.91, "alpha": 99.22, "beta": 90.02, "gamma": 89.84}, "sites": [["Ca", "1a", -0.0047, -0.0007, -0.0008], ["Bi", "1a", 0.0006, 0.1613, 0.2616], ["Bi", "1a", 0.0298, 0.3049, 0.5589], ["Bi", "1a", 0.4972, 0.8056, 0.5588], ["Bi", "1a", 0.5259, 0.5089, 0.9928], ["Bi", "1a", 0.5232, 0.6638, 0.2613], ["Bi", "1a", 0.5367, 0.3996, 0.7137], ["Bi", "1a", 0.9917, 0.8965, 0.7126], ["Ti", "1a", 0.0186, 0.6785, 0.3873], ["Ti", "1a", 0.021, 0.3992, 0.8744], ["Ti", "1a", 0.0219, 0.535, 0.1185], ["Ti", "1a", 0.4959, 0.9074, 0.875], ["Ti", "1a", 0.4968, 0.0351, 0.1177], ["Ti", "1a", 0.5078, 0.1796, 0.3876], ["O", "1a", 0.0536, 0.7311, 0.4901], ["O", "1a", 0.1128, 0.4319, 0.0045], ["O", "1a", 0.2028, 0.0837, 0.8726], ["O", "1a", 0.2042, 0.2142, 0.1338], ["O", "1a", 0.2531, 0.9118, 0.3503], ["O", "1a", 0.2549, 0.0791, 0.6317], ["O", "1a", 0.2707, 0.5799, 0.6317], ["O", "1a", 0.2752, 0.4123, 0.3501], ["O", "1a", 0.3049, 0.7234, 0.1384], ["O", "1a", 0.3165, 0.5821, 0.8736], ["O", "1a", 0.4244, 0.9135, 0.0042], ["O", "1a", 0.4712, 0.2297, 0.4905], ["O", "1a", 0.5832, 0.8394, 0.7706], ["O", "1a", 0.5849, 0.0545, 0.2311], ["O", "1a", 0.7381, 0.8813, 0.3658], ["O", "1a", 0.7152, 0.1869, 0.9111], ["O", "1a", 0.7121, 0.2815, 0.0914], ["O", "1a", 0.7558, 0.0777, 0.6319], ["O", "1a", 0.77, 0.5782, 0.6321], ["O", "1a", 0.7941, 0.675, 0.9124], ["O", "1a", 0.7897, 0.3803, 0.3672], ["O", "1a", 0.7963, 0.7727, 0.0937], ["O", "1a", 0.9401, 0.5485, 0.2323], ["O", "1a", 0.9425, 0.343, 0.7694]], "relaxed_in": "r²SCAN", "starting_structure": "a guess, made by putting other elements into another crystal's structure, and relaxing or resizing it with learned potentials"}, "values": {"electron_mass_mₑ": 4.3, "electron_masses_by_direction_mₑ": {"at 21° from a": 2.5, "at 21° from b": 3.3, "normal to the ab plane": "over 50"}, "electron_density_of_states_mass_mₑ": 2.2, "effective_density_of_conduction_states_at_300_K_per_cm3": 8e+19, "conduction_bottom_at": "zone-boundary point k = (0.5, 0, 0.5)", "distance_to_the_next_conduction_band_of_its_spin_eV": 2.15, "distance_to_the_conduction_bottom_of_the_other_spin_eV": 2.22, "hole_mass_mₑ": 6.4, "hole_masses_by_direction_mₑ": {"at 9° from b": 2.8, "at 9° from the normal to the bc plane": 8.4, "normal to the ab plane": "over 50"}, "hole_density_of_states_mass_mₑ": 3.0, "effective_density_of_valence_states_at_300_K_per_cm3": 1.3e+20, "valence_top_at": "zone-boundary point k = (0.5, 0.5, −0.5)", "distance_to_the_next_valence_band_of_its_spin_eV": 0.42, "distance_to_the_valence_top_of_the_other_spin_eV": 0.44}, "ground_state": {"method": "r²SCAN", "program": "dft", "energy_above_hull_meV_per_atom": 15, "magnetic_order": "ferromagnetic", "kind_of_order_is_decided_in_this_method": false}, "notes_on_the_results": {"notes": ["Electrons, whose edge lies at the zone-boundary point k = (0.5, 0, 0.5): 2.52 mₑ at 21° from a, 3.34 at 21° from b and 2200 normal to the ab plane, with a harmonic mean of 4.31. Their density-of-states mass, that of one band with both spins which would hold as many carriers as all their valleys do, is 2.16 mₑ. At the edge's own wavevector, the next band of its spin lies 2.79 eV higher. Among the states within 0.1 eV of the edge, that vertical distance falls to about 2.15 eV. The other spin's edge lies about 2.22 eV higher.", "Holes, whose edge lies at the zone-boundary point k = (0.5, 0.5, −0.5): 2.84 mₑ at 9° from b, 8.42 at 9° from the normal to the bc plane and 1900 normal to the ab plane, with a harmonic mean of 6.36. Their density-of-states mass, that of one band with both spins which would hold as many carriers as all their valleys do, is 2.99 mₑ. At the edge's own wavevector, the next band of its spin lies 0.47 eV lower. Among the states within 0.1 eV of the edge, that vertical distance falls to about 0.42 eV. The other spin's edge lies about 0.44 eV lower.", "The gap of these bands, 0.25 eV, is well under HSE06's, 0.85, so their edges may be other states than the real ones, or have other shapes.", "The remaining notes are on the crystal's structure and ground state.", "The magnetic order is undecided, since the lowest states are too close to rank with confidence.", "The gap depends on the order: in r²SCAN and on the same k-points, another state, with opposed spins and no net moment, has a gap that is 0.18 eV wider.", "The ground state's band edges weren't searched for again with spin–orbit coupling, so its gap with that may be too wide.", "In r²SCAN, a gap as narrow as this crystal's is often half the real one, or less."], "on_the_method": {"known_error": "We have no test on magnets or on bands as narrow as its electrons' and holes', whose masses depend strongly on the functional, and whose real carriers often hop as small polarons."}}, "run_times": {"this_property": ["r²SCAN single point with band energies, 4 runs (38 atoms, 96 k-points, spin-polarised): from 3.0 min (bands at 58 k-points) to 10 min (bands at 320 k-points) on 16 vCPUs (AMD EPYC), summing to 28 min.", "BoltzTraP2, band interpolation and Boltzmann transport (38 atoms, 5 bands, 295 irreducible k-points): 3 s on 4 vCPUs (AMD EPYC).", "Together these used 7.4 vCPU-hours."]}}